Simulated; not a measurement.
{"formula": "Ti3Cu4Si6", "space_group": "I4/mmm", "property": "plasma frequency and Fermi velocity", "method": {"name": "r²SCAN", "program": "The DFT code and BoltzTraP2 26.3.1", "known_error": "In our tests on 28 metals, its plasma frequencies missed the measured ones by 13% in the median and were mostly too high, most of all in the magnets Fe and FeSn, at 1.7 and 2.6 times the measured."}, "notes": ["BoltzTraP2 interpolated the bands from 297 irreducible k-points. The sums over the Fermi surface are at 300 K, without spin–orbit coupling. The plasma frequency is Drude's, unscreened. All electrons are taken to have one mean free path λ, which isn't calculated. Correlations that make electrons heavier are left out."], "structure": {"cell": {"a": 3.581, "c": 27.262}, "sites": [["Ti", "2a", 0, 0, 0], ["Ti", "4e", 0, 0, 0.3222], ["Cu", "8g", 0, 0.5, 0.0947], ["Si", "4d", 0, 0.5, 0.25], ["Si", "4e", 0, 0, 0.1544], ["Si", "4e", 0, 0, 0.4587]], "relaxed_in": "r²SCAN", "starting_structure": "a guess, made by putting other elements into another crystal's structure, and relaxing or resizing it with learned potentials"}, "values": {"plasma_frequency_eV": 3.07, "rms_fermi_velocity_1e5_m_per_s": 4.24, "resistivity_times_mean_free_path_1e-16_ohm_m2": 23.9, "lowest_plasma_frequency_eV": 2.04, "highest_plasma_frequency_eV": 3.47, "resistivity_times_mean_free_path_along_best_axis_1e-16_ohm_m2": 19.3, "resistivity_times_mean_free_path_along_worst_axis_1e-16_ohm_m2": 45.4}, "ground_state": {"method": "r²SCAN", "program": "dft", "energy_above_hull_meV_per_atom": 11, "magnetic_order": "none"}, "notes_on_the_results": {"notes": ["The plasma frequency is 3.47 eV in the ab plane and 2.04 along c, with a root mean square of 3.07. On their own k-mesh, these sums have 0.27 states per eV and atom at the Fermi level.", "The resistivity times λ is 19.3 × 10⁻¹⁶ Ω m² in the ab plane and 45.4 along c, with a harmonic mean of 23.9."]}, "run_times": {"this_property": ["r²SCAN single point with band energies (13 atoms, 256 k-points, bands at 51 k-points): 19 s on 4 vCPUs (AMD EPYC).", "r²SCAN single point with band energies, 4 runs (13 atoms, 256 k-points): from 10 s (bands at 132 k-points) to 18 s (bands at 320 k-points) on 16 vCPUs (AMD EPYC), summing to 61 s.", "BoltzTraP2, band interpolation and Boltzmann transport, 3 runs (13 atoms, 6 bands): from 3 s (51 irreducible k-points) to 5 s (297 irreducible k-points) on 4 vCPUs (AMD EPYC), summing to 12 s.", "Together these used 18 vCPU-minutes."]}}